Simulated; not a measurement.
{"series": "The head-to-tail 90° wall on (101), in PbTiO₃, on its own relaxed lattice, with a defect at (0.5, 0.5, 0.5) and (0.5, 0.5, 1) of the non-polar parent's cell, in a supercell of 260 sites", "what_changes": "the defect", "about": "These values are gathered from the members' own records, and the series may have further members that aren't given here. A pair of members is compared in the methods that have both. The methods disagree on it if two put it in opposite orders, each by more than any stated margin, and it's otherwise too close to tell if one is within that margin. Signs are counted likewise. A percentage is null where the mean size is within the margin. Agreement between methods doesn't show that they're right.", "quantities": [{"quantity": "the defect's binding energy to the wall, in eV", "methods_and_checks": ["Plane-wave PAW DFT at 0 K in the DFT code. The structures are r²SCAN+rVV10's, and the other methods are single points on those. No measured binding energy was found. In cells of 1.5 to 2.25 times the area, those of 54 cases in wurtzites changed on average by 7% of their mean size (one more took another form), three in PbTiO₃ by 27% and nine in HfO₂ by 23%."], "members": [{"member": "Fe in place of Ti paired with a vacancy of O, with a charge of +1", "note": "The potential steps by 0.14 V at the wall, and the periodic cell distorts that, which can move this charged defect's energies by about 0.07 eV.", "r²SCAN+rVV10": 0.103, "r²SCAN": 0.109, "PBEsol": 0.108, "LDA": 0.097, "HSE06": 0.133}, {"member": "Mn in place of Ti paired with a vacancy of O, neutral", "note": "In LDA the filled and empty levels of one structure lie only 0.14 eV apart, so its charges may not be where they are named.", "r²SCAN+rVV10": 0.068, "r²SCAN": 0.072, "PBEsol": 0.079, "LDA": 0.084, "HSE06": 0.095}], "agreement": {"margin": 0.02, "all methods": {"on_each_member's_sign": {"agree": 2, "disagree": 0}, "on_each_pair's_order": {"agree": 0, "disagree": 0, "too_close_to_tell": 1}}, "r²SCAN against r²SCAN+rVV10": {"on_each_member's_sign": {"agree": 2, "disagree": 0}, "on_each_pair's_order": {"agree": 1, "disagree": 0}, "mean_difference": 0.005, "mean_absolute_difference_as_percent_of_the_mean_size": 5.8, "mean_absolute_difference_in_changes_between_members_as_percent_of_their_mean_size": 5.7}, "PBEsol against r²SCAN+rVV10": {"on_each_member's_sign": {"agree": 2, "disagree": 0}, "on_each_pair's_order": {"agree": 1, "disagree": 0}, "mean_difference": 0.008, "mean_absolute_difference_as_percent_of_the_mean_size": 9.4, "mean_absolute_difference_in_changes_between_members_as_percent_of_their_mean_size": 17.1}, "LDA against r²SCAN+rVV10": {"on_each_member's_sign": {"agree": 2, "disagree": 0}, "on_each_pair's_order": {"agree": 0, "disagree": 0, "too_close_to_tell": 1}, "mean_difference": 0.005, "mean_absolute_difference_as_percent_of_the_mean_size": 12.9, "mean_absolute_difference_in_changes_between_members_as_percent_of_their_mean_size": 62.9}, "HSE06 against r²SCAN+rVV10": {"on_each_member's_sign": {"agree": 2, "disagree": 0}, "on_each_pair's_order": {"agree": 1, "disagree": 0}, "mean_difference": 0.0285, "mean_absolute_difference_as_percent_of_the_mean_size": 33.3, "mean_absolute_difference_in_changes_between_members_as_percent_of_their_mean_size": 8.6}}}, {"quantity": "the highest climb to pass the defect, in the harder direction, less the clean wall's barrier, in eV", "methods_and_checks": ["Plane-wave PAW DFT at 0 K in the DFT code. The structures are r²SCAN+rVV10's, and the other methods are single points on those. These barriers are for a periodic cell, and none has been checked against a measurement. In AlN eight defects' effects on one changed by 100% of their mean size, on average, in a cell of twice the area."], "members": [{"member": "Fe in place of Ti paired with a vacancy of O, with a charge of +1", "note": "The potential steps by 0.14 V at the wall, and the periodic cell distorts that, which can move this charged defect's energies by about 0.07 eV.", "r²SCAN+rVV10": 0.6, "r²SCAN": 0.613, "PBEsol": 0.534}, {"member": "Mn in place of Ti paired with a vacancy of O, neutral", "note": "In LDA the filled and empty levels of one structure lie only 0.14 eV apart, so its charges may not be where they are named.", "r²SCAN+rVV10": 0.798, "r²SCAN": 0.823, "PBEsol": 0.726}], "agreement": {"margin": 0.02, "all methods": {"on_each_member's_sign": {"agree": 2, "disagree": 0}, "on_each_pair's_order": {"agree": 1, "disagree": 0}}, "r²SCAN against r²SCAN+rVV10": {"on_each_member's_sign": {"agree": 2, "disagree": 0}, "on_each_pair's_order": {"agree": 1, "disagree": 0}, "mean_difference": 0.019, "mean_absolute_difference_as_percent_of_the_mean_size": 2.7, "mean_absolute_difference_in_changes_between_members_as_percent_of_their_mean_size": 6.1}, "PBEsol against r²SCAN+rVV10": {"on_each_member's_sign": {"agree": 2, "disagree": 0}, "on_each_pair's_order": {"agree": 1, "disagree": 0}, "mean_difference": -0.069, "mean_absolute_difference_as_percent_of_the_mean_size": 9.9, "mean_absolute_difference_in_changes_between_members_as_percent_of_their_mean_size": 3.0}}}]}